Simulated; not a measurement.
{"material": "C2/m Sr₂Ru₃O₁₀(110) on R-3m RbNdS₂(10-14)", "family": "metals on semiconductors and insulators", "design": {"substrate": "RbNdS2", "film": "Sr2Ru3O10", "fit": 1}, "method": "One abrupt interface between two stoichiometric slabs in vacuum, at 0 K, with the film strained to the substrate. Indices are on the axes of each space group's standard setting. Each crystal was relaxed beforehand in r²SCAN+rVV10 in VASP. The learned potential PET-MAD ranked its faces and endings, and with D3 chose the arrangement, and but for magnetic metals and some other magnets set the film's thinning and inner displacements and each slab's far face, which DFT holds as they are. r²SCAN+rVV10 in our DFT code (PAW, 480 eV, dipole correction) relaxed up to 6 Å on each side of the interface, and the same atoms of each slab alone, for up to three pairs of endings. The values are those of the pair with the highest work of separation less the cost of its two cuts, which is the potential's less what the bare slabs gain in DFT. Band edges are those of the unstrained bulk crystals in HSE06, plus any spin–orbit shift from r²SCAN in VASP, lined up by the atoms' potentials in each slab's middle, and followed to the interface along any field there.", "check_against_measurements": {"summary": "The barriers were compared with published measurements on 249 pairs, whatever face was measured and with a pair's two barriers related by its measured gap, and were 0.45 eV off for electrons and 0.53 for holes (root mean square), with the largest misses on wide gaps. Their differences between two substrates under one metal beat predicting none, though for electrons only narrowly without the gaps of over 5 eV, but those between two metals on one substrate didn't: they were 0.44 eV off against 0.38, though 70% of those measured at 0.2 eV or more had the right sign. The works were compared with those of 62 pairs, mostly from liquid drops on ceramics or glass and then raised by 28% (the median by which the solid metals' calculated surface energies exceed their liquids' measured surface tensions), and were 0.76 J/m² too high on average, most of all on nitrides, SiC and diamond, and their differences were worse than predicting none (1.04 against 0.54 J/m²). The dipole is unchecked. Where two metals' barriers were calculated to differ by 0.65 eV or more, the measured difference was typically a third of that, so a ranking of metals is the calculation's, and may not hold in real contacts. The 25 electron barriers that were calculated at 0.6 eV or less, with 1.5 eV or more for holes, were 0.5 eV too low on average. About a fifth of the library was added after this comparison: most of its magnets, ordered alloys and semimetals, every crystal of over 24 atoms, and those with Pr, Nd or a noble gas. Eleven electron barriers with those metals, seven of them Cr's, were then 0.77 eV off, or 0.43 without Cr on BN, which was 2.2 eV too low. Three more were stopped unfinished.", "properties": {"electron barrier": {"bar": "missed, with an error in a change of substrate of 0.63 eV, against a bar of 0.40 and 1.31 for predicting no change", "least_change_taken_as_resolved": "0.65 eV"}, "hole barrier": {"bar": "missed, with an error in a change of substrate of 0.80 eV, against a bar of 0.40 and 1.71 for predicting no change", "least_change_taken_as_resolved": "0.8 eV"}}, "failed": {"a barrier's change between two metals on one substrate": "an error of 0.44 eV, against a bar of 0.40 and 0.38 for predicting no change", "work of separation": "an error in a change of 1.04 J/m², against a bar of 0.45 and 0.54 for predicting no change"}}, "known_limit": "Against measurements of liquid metals on crystals with a gap, this method's works of separation did worse than predicting no change. They are those of ideal, clean faces, and can be many times the measured ones, above all on diamond, SiC and nitrides.", "warnings": ["The 4f electrons of Nd are held in the core, as for a trivalent atom, by pslibrary's PAW files with an added f projector that was set by agreement with VASP.", "In real RbNdS₂, 4f levels can lie inside this gap, which may then be narrower, and neither code has them.", "Nothing tests how far the two crystals would react in time, or whether this interface could be grown. Other faces, endings or oxygen contents can give very different values."], "caution": "Some of these results are doubtful; see the notes after them.", "substrate": {"formula": "RbNdS2", "space_group": "R-3m", "lattice_lengths_A": [4.196, 4.196, 22.913], "face": "(10-14)", "cells_in_the_ending": 1, "outer_planes_before_relaxing": "RbNdS, S at 0.4 Å", "on_the_relaxed_bare_face": "each element's outermost atom lies at a depth of 0.0 Å for Rb, 0.0 Å for S and 0.4 Å for Nd", "hse06_gap_eV": 3.08, "r2scan_rvv10_gap_without_spin_orbit_coupling_eV": 2.53, "spin_orbit_coupling_included": true, "bare_ionisation_energy_eV": 5.21, "bare_electron_affinity_eV": 2.14}, "film": {"formula": "Sr2Ru3O10", "space_group": "C2/m", "lattice_lengths_A": [11.014, 5.528, 6.541], "face": "(110)", "cells_in_the_ending": 1, "outer_planes_before_relaxing": "O, Sr at 0.3 Å, RuO₂ at 0.7 Å, O₂ at 1.1 Å", "on_the_relaxed_bare_face": "each element's outermost atom lies at a depth of 0.0 Å for O, 1.3 Å for Ru and 1.6 Å for Sr", "note": "The lattice lengths are the unstrained crystal's, and the bare levels the strained film's.", "bare_work_function_eV": 5.31}, "fit": "3 cells of Sr₂Ru₃O₁₀(110) on 3 of RbNdS₂(10-14), with [1-1-2] along [3-2-1-1], in 113.8 Å² and 207 atoms; the film is strained by +1.2% and −4.8% in the plane and +2.6% along its normal", "values": {"electron_barrier_eV": 2.43, "hole_barrier_eV": 0.65, "work_of_separation_J_per_m2": 0.86, "shortest_distance_across_A": 2.3, "interface_dipole_eV": 0.75}, "standard_errors": {}, "definitions": {"electron_barrier_eV": "The substrate's conduction edge less the Fermi level.", "hole_barrier_eV": "The Fermi level less the substrate's valence edge.", "work_of_separation_J_per_m2": "The energy to part the interface into two relaxed slabs, with the film still strained.", "shortest_distance_across_A": "The shortest distance between an atom of the substrate and one of the film.", "interface_dipole_eV": "How far joining raises the film's levels against the substrate's, from where a common vacuum level puts them."}, "search": ["the learned potential PET-MAD, with D3's dispersion, relaxed 32 placings, and has a work of separation of 0.92 J/m² for this one", "RbNdS₂ ends, before relaxing and in one cell of its face, in RbNdS, S at 0.4 Å", "Sr₂Ru₃O₁₀ ends, before relaxing and in one cell of its face, in O, Sr at 0.3 Å, RuO₂ at 0.7 Å, O₂ at 1.1 Å", "the potential has no spin, and was given La in place of Nd"], "other_endings": [], "bonding": "shortest distance across 2.30 Å (O–Nd, the film's atom first); contacts within 1.17 times their covalent radii and 0.7 Å of both atoms' shortest: O–Nd 4.4 per nm² at 2.30–2.66 Å, Ru–S 1.8 per nm² at 2.55–2.71 Å, O–Rb 6.1 per nm² at 2.76–3.27 Å, Sr–S 2.6 per nm² at 3.10–3.22 Å, Sr–Rb 0.9 per nm² at 3.11 Å, Ru–Rb 0.9 per nm² at 3.38 Å", "structure": {"cell_A": [[4.196, 9.045, 0.0], [-8.392, 9.045, 0.0], [0.0, 0.0, 46.08]], "symbols": "S Rb Nd S S Rb Nd S S Rb Nd S S Rb Nd S S Rb Nd S S Rb Nd S S Rb Nd S S Rb Nd S S Rb Nd S S Rb Nd S S Rb Nd S S Rb Nd S S Rb Nd S S Rb Nd S S Rb Nd S S Rb Nd S S Rb Nd S S Rb Nd S O Sr O O Ru O O Ru O O Ru O O Sr O O Sr O O Ru O O Ru O O Ru O O Sr O O Sr O O Ru O O Ru O O Ru O O Sr O O Sr O O Ru O O Ru O O Ru O O Sr O O Sr O O Ru O O Ru O O Ru O O Sr O O Sr O O Ru O O Ru O O Ru O O Sr O O Sr O O Ru O O Ru O O Ru O O Sr O O Sr O O Ru O O Ru O O Ru O O Sr O O Sr O O Ru O O Ru O O Ru O O Sr O", "substrate_atoms": 72, "positions_from_the_learned_potential_A": [[-4.19, 10.76, 6.67], [-6.29, 8.16, 6.68], [-2.1, 12.59, 6.98], [-4.19, 5.56, 7.03], [-2.1, 12.76, 9.78], [0.0, 10.2, 9.93], [-4.2, 5.73, 9.91], [-6.29, 7.67, 10.11], [-4.2, 14.84, 12.85], [-2.1, 12.25, 13.05], [-6.29, 7.73, 13.05], [-0.0, 9.66, 13.26], [-6.29, 7.74, 15.92], [-4.2, 5.15, 16.12], [0.0, 9.67, 16.12], [-2.1, 11.61, 16.33], [-4.24, 9.67, 18.99], [-6.35, 7.16, 19.53], [-2.16, 11.63, 19.33], [-0.07, 13.64, 19.37], [-2.17, 11.55, 22.16], [-4.1, 8.93, 23.36], [-0.05, 13.59, 22.31], [-2.11, 15.41, 23.13], [0.0, 1.72, 6.67], [2.1, 8.16, 6.68], [-6.29, 12.59, 6.98], [-4.19, 14.61, 7.03], [-6.29, 12.76, 9.78], [-4.19, 10.2, 9.93], [-4.2, 14.78, 9.91], [2.1, 7.67, 10.11], [0.0, 5.79, 12.85], [-6.29, 12.25, 13.05], [2.1, 7.73, 13.05], [-4.2, 9.66, 13.26], [2.1, 7.74, 15.92], [-4.2, 14.2, 16.12], [-4.2, 9.67, 16.12], [-6.29, 11.61, 16.33], [0.01, 0.73, 18.95], [2.16, 7.15, 19.18], [-6.24, 11.75, 19.28], [-4.16, 13.61, 19.41], [-6.37, 11.73, 22.13], [-0.04, 0.38, 22.05], [-4.22, 13.4, 23.11], [2.57, 6.61, 22.3], [0.0, 10.76, 6.67], [-2.09, 8.16, 6.68], [-2.1, 3.55, 6.98], [0.0, 5.56, 7.03], [-2.1, 3.72, 9.78], [0.0, 1.15, 9.93], [-0.0, 5.73, 9.91], [-2.1, 7.67, 10.11], [-4.2, 5.79, 12.85], [-2.1, 3.21, 13.05], [-2.1, 7.73, 13.05], [-0.0, 0.62, 13.26], [-2.1, 7.74, 15.92], [0.0, 5.15, 16.12], [0.0, 0.63, 16.12], [-2.1, 2.57, 16.33], [0.05, 9.72, 19.03], [-2.11, 7.2, 19.33], [-2.09, 2.72, 19.26], [0.04, 4.66, 19.41], [-2.0, 2.84, 22.08], [0.18, 9.29, 22.61], [0.2, 4.9, 22.39], [-2.13, 6.44, 22.48], [-3.28, 14.81, 39.41], [-5.65, 8.08, 37.55], [-6.73, 11.7, 38.06], [2.34, 10.02, 38.01], [-0.16, 1.85, 38.03], [-4.31, 10.21, 37.5], [-7.73, 9.27, 37.61], [-5.26, 11.6, 36.92], [-3.05, 14.37, 36.2], [-4.53, 6.85, 35.72], [-7.82, 9.64, 35.5], [-6.04, 10.21, 35.72], [3.21, 8.69, 35.57], [-4.9, 15.27, 34.86], [-7.08, 8.02, 34.72], [-7.9, 10.08, 33.7], [-5.79, 11.84, 33.37], [-5.5, 9.34, 32.98], [-4.76, 16.72, 32.89], [-7.21, 8.46, 32.84], [-3.37, 8.0, 32.54], [-2.22, 15.81, 32.33], [-4.13, 9.43, 31.67], [-7.45, 9.09, 31.01], [-4.92, 10.84, 30.81], [-6.66, 7.38, 30.5], [-4.9, 8.15, 30.45], [-4.17, 15.56, 30.37], [3.11, 10.03, 29.97], [-1.81, 14.85, 29.6], [-6.96, 7.83, 28.63], [-5.23, 9.73, 28.33], [-4.56, 7.36, 27.8], [-3.77, 14.44, 27.74], [-1.98, 15.31, 27.74], [3.62, 9.33, 27.38], [-6.88, 10.96, 26.72], [-4.56, 13.28, 26.37], [-2.43, 16.06, 26.05], [-3.48, 9.1, 26.09], [-6.99, 11.28, 24.86], [-5.25, 12.08, 24.93], [-0.5, 1.35, 24.84], [-4.25, 16.92, 24.82], [-6.59, 9.65, 24.33], [-0.48, 2.76, 39.41], [1.34, 5.07, 37.55], [0.26, 8.69, 38.06], [-3.25, 7.01, 38.01], [-1.56, 7.88, 38.03], [2.69, 7.2, 37.5], [-0.74, 6.25, 37.61], [1.74, 8.58, 36.92], [-0.25, 2.31, 36.2], [-5.92, 12.88, 35.72], [-0.83, 6.63, 35.5], [0.95, 7.19, 35.72], [-2.39, 5.67, 35.57], [-2.1, 3.21, 34.86], [-0.08, 5.01, 34.72], [-0.91, 7.07, 33.7], [1.2, 8.82, 33.37], [1.49, 6.32, 32.98], [-1.96, 4.66, 32.89], [-0.21, 5.45, 32.84], [-4.77, 14.03, 32.54], [0.57, 3.75, 32.33], [2.86, 6.41, 31.67], [-0.45, 6.07, 31.01], [2.07, 7.82, 30.81], [0.34, 4.37, 30.5], [2.1, 5.14, 30.45], [-1.37, 3.5, 30.37], [-2.49, 7.02, 29.97], [1.0, 2.78, 29.41], [0.05, 4.89, 28.71], [2.6, 6.75, 28.45], [-6.22, 13.53, 27.36], [-0.98, 2.96, 27.19], [0.71, 3.43, 27.71], [-2.66, 5.72, 27.48], [0.52, 7.35, 27.41], [2.54, 10.25, 26.3], [0.44, 3.78, 24.61], [-5.06, 14.7, 25.35], [0.24, 7.67, 25.59], [1.9, 8.69, 25.38], [-1.56, 7.06, 25.55], [-2.08, 4.61, 25.33], [0.54, 6.66, 24.21], [-1.88, 8.78, 39.41], [-0.06, 11.1, 37.55], [-1.14, 14.72, 38.06], [-4.65, 13.04, 38.01], [-2.95, 13.91, 38.03], [-2.91, 4.18, 37.5], [-2.13, 12.28, 37.61], [-3.86, 5.57, 36.92], [-1.65, 8.34, 36.2], [1.07, 9.87, 35.72], [-2.22, 12.66, 35.5], [-0.45, 13.22, 35.72], [-3.79, 11.7, 35.57], [-3.5, 9.24, 34.86], [-1.48, 11.04, 34.72], [-2.3, 13.1, 33.7], [-4.4, 5.81, 33.37], [0.09, 12.35, 32.98], [-3.36, 10.69, 32.89], [-1.61, 11.48, 32.84], [2.22, 11.02, 32.54], [-0.83, 9.78, 32.33], [-2.74, 3.4, 31.67], [-1.85, 12.1, 31.01], [-3.53, 4.81, 30.81], [-1.06, 10.4, 30.5], [0.7, 11.17, 30.45], [-2.77, 9.53, 30.37], [-3.88, 13.05, 29.97], [-0.32, 8.78, 29.83], [-1.12, 10.76, 28.56], [0.81, 12.64, 28.49], [1.38, 9.86, 28.0], [-1.96, 8.22, 27.93], [-0.3, 9.08, 27.97], [-4.1, 11.85, 27.48], [-1.06, 13.65, 27.16], [-3.08, 7.41, 26.62], [-0.53, 9.36, 25.98], [1.2, 11.38, 26.0], [-1.42, 14.51, 25.4], [-4.02, 6.52, 25.28], [-2.97, 13.23, 25.25], [-1.95, 11.27, 26.21], [-0.4, 13.17, 24.53]], "relaxed_positions_A": [[-4.19, 10.76, 6.67], [-6.29, 8.16, 6.68], [-2.1, 12.59, 6.98], [-4.19, 5.56, 7.03], [-2.1, 12.76, 9.78], [0.0, 10.2, 9.93], [-4.2, 5.73, 9.91], [-6.29, 7.67, 10.11], [-4.2, 14.84, 12.85], [-2.1, 12.25, 13.05], [-6.29, 7.73, 13.05], [0.0, 9.66, 13.26], [-6.29, 7.74, 15.92], [-4.2, 5.15, 16.12], [0.0, 9.67, 16.12], [-2.1, 11.61, 16.33], [-4.24, 9.67, 18.98], [-6.32, 7.11, 19.35], [-2.14, 11.55, 19.23], [-0.08, 13.55, 19.33], [-2.1, 11.4, 22.09], [-4.09, 8.81, 23.2], [-0.05, 13.46, 22.17], [-2.12, 15.31, 22.93], [0.0, 1.72, 6.67], [2.1, 8.16, 6.68], [-6.29, 12.59, 6.98], [-4.19, 14.61, 7.03], [-6.29, 12.76, 9.78], [-4.19, 10.2, 9.93], [-4.2, 14.78, 9.91], [2.1, 7.67, 10.11], [0.0, 5.79, 12.85], [-6.29, 12.25, 13.05], [2.1, 7.73, 13.05], [-4.2, 9.66, 13.26], [2.1, 7.74, 15.92], [-4.2, 14.2, 16.12], [-4.2, 9.67, 16.12], [-6.29, 11.61, 16.33], [0.0, 0.7, 18.92], [2.16, 7.1, 19.15], [-6.25, 11.66, 19.17], [-4.16, 13.51, 19.65], [-6.41, 11.59, 22.02], [-0.06, 0.26, 21.92], [-4.16, 13.21, 22.69], [2.48, 6.47, 22.39], [0.0, 10.76, 6.67], [-2.09, 8.16, 6.68], [-2.1, 3.55, 6.98], [0.0, 5.56, 7.03], [-2.1, 3.72, 9.78], [0.0, 1.15, 9.93], [-0.0, 5.73, 9.91], [-2.1, 7.67, 10.11], [-4.2, 5.79, 12.85], [-2.1, 3.21, 13.05], [-2.1, 7.73, 13.05], [0.0, 0.62, 13.26], [-2.1, 7.74, 15.92], [0.0, 5.15, 16.12], [0.0, 0.63, 16.12], [-2.1, 2.57, 16.33], [0.06, 9.69, 19.02], [-2.12, 7.15, 19.25], [-2.1, 2.65, 19.17], [0.05, 4.58, 19.38], [-2.02, 2.74, 22.03], [0.21, 9.16, 22.43], [0.16, 4.73, 22.23], [-2.11, 6.3, 22.41], [-3.3, 14.75, 39.21], [-5.68, 8.02, 37.35], [-6.76, 11.64, 37.86], [2.32, 9.96, 37.81], [-0.18, 1.79, 37.83], [-4.33, 10.15, 37.3], [-7.75, 9.2, 37.41], [-5.28, 11.53, 36.72], [-3.07, 14.3, 36.0], [-4.55, 6.79, 35.52], [-7.84, 9.58, 35.3], [-6.06, 10.14, 35.52], [3.18, 8.62, 35.37], [-4.92, 15.21, 34.66], [-7.1, 7.96, 34.52], [-7.92, 10.02, 33.5], [-5.82, 11.77, 33.17], [-5.52, 9.27, 32.78], [-4.78, 16.65, 32.69], [-7.23, 8.4, 32.64], [-3.39, 7.94, 32.34], [-2.25, 15.74, 32.13], [-4.16, 9.36, 31.47], [-7.47, 9.02, 30.81], [-4.95, 10.77, 30.61], [-6.68, 7.32, 30.3], [-4.92, 8.09, 30.25], [-4.19, 15.49, 30.17], [3.09, 9.97, 29.77], [-1.8, 14.77, 29.42], [-6.98, 7.76, 28.44], [-5.27, 9.64, 28.14], [-4.61, 7.28, 27.62], [-3.74, 14.31, 27.59], [-1.99, 15.2, 27.57], [3.62, 9.26, 27.18], [-6.88, 10.93, 26.54], [-4.59, 13.27, 26.1], [-2.4, 16.01, 25.9], [-3.54, 9.06, 26.0], [-6.98, 11.22, 24.65], [-5.27, 12.17, 24.64], [-0.47, 1.24, 24.62], [-4.19, 16.86, 24.64], [-6.53, 9.59, 24.22], [-0.5, 2.69, 39.21], [1.32, 5.0, 37.35], [0.24, 8.62, 37.86], [-3.27, 6.94, 37.81], [-1.58, 7.82, 37.83], [2.66, 7.13, 37.3], [-0.76, 6.19, 37.41], [1.71, 8.52, 36.72], [-0.27, 2.24, 36.0], [-5.95, 12.82, 35.52], [-0.85, 6.56, 35.3], [0.93, 7.13, 35.52], [-2.41, 5.61, 35.37], [-2.12, 3.15, 34.66], [-0.11, 4.94, 34.52], [-0.93, 7.0, 33.5], [1.18, 8.75, 33.17], [1.47, 6.26, 32.78], [-1.99, 4.59, 32.69], [-0.24, 5.38, 32.64], [-4.79, 13.97, 32.34], [0.55, 3.68, 32.13], [2.84, 6.35, 31.47], [-0.48, 6.01, 30.81], [2.05, 7.76, 30.61], [0.31, 4.3, 30.3], [2.08, 5.07, 30.25], [-1.4, 3.43, 30.17], [-2.51, 6.95, 29.77], [0.98, 2.66, 29.18], [0.01, 4.78, 28.53], [2.71, 6.72, 28.17], [-6.34, 13.5, 27.11], [-0.99, 2.94, 26.95], [0.7, 3.35, 27.5], [-2.64, 5.71, 27.35], [0.53, 7.24, 27.25], [2.54, 10.17, 26.07], [0.41, 3.68, 24.43], [-5.16, 14.84, 25.51], [0.2, 7.64, 25.45], [1.88, 8.62, 25.19], [-1.62, 7.04, 25.36], [-2.12, 4.57, 25.13], [0.51, 6.58, 24.11], [-1.9, 8.72, 39.21], [-0.08, 11.03, 37.35], [-1.16, 14.65, 37.86], [-4.67, 12.97, 37.81], [-2.98, 13.85, 37.83], [-2.93, 4.12, 37.3], [-2.16, 12.22, 37.41], [-3.88, 5.5, 36.72], [-1.67, 8.27, 36.0], [1.05, 9.8, 35.52], [-2.25, 12.59, 35.3], [-0.47, 13.16, 35.52], [-3.81, 11.64, 35.37], [-3.52, 9.18, 34.66], [-1.5, 10.97, 34.52], [-2.33, 13.03, 33.5], [-4.42, 5.74, 33.17], [0.07, 12.29, 32.78], [-3.39, 10.62, 32.69], [-1.64, 11.41, 32.64], [2.2, 10.95, 32.34], [-0.85, 9.71, 32.13], [-2.76, 3.33, 31.47], [-1.87, 12.04, 30.81], [-3.55, 4.74, 30.61], [-1.08, 10.33, 30.3], [0.68, 11.1, 30.25], [-2.79, 9.46, 30.17], [-3.91, 12.98, 29.77], [-0.31, 8.76, 29.59], [-1.13, 10.7, 28.31], [0.83, 12.57, 28.28], [1.37, 9.82, 27.77], [-1.96, 8.17, 27.76], [-0.32, 9.01, 27.71], [-4.21, 11.86, 27.19], [-1.08, 13.54, 26.98], [-3.12, 7.35, 26.45], [-0.55, 9.34, 25.72], [1.23, 11.3, 25.74], [-1.46, 14.47, 25.24], [-4.0, 6.41, 25.09], [-3.04, 13.26, 24.97], [-1.9, 11.31, 25.94], [-0.43, 13.08, 24.41]], "largest_force_eV_per_A": 0.079}, "notes_on_the_results": {"warnings": ["The joined cell has rearranged, moving an atom of Sr in Sr₂Ru₃O₁₀ by 1.6 Å, and another search could end elsewhere.", "The crystals have begun to react or mix, and the values include that. These atoms have lost at least half of their shortest bonds to their own crystal, and are bonded to the other: 1 O of Sr₂Ru₃O₁₀ (from Ru to Nd)."]}, "run_times": ["structure search with the learned potential PET-MAD and D3 (207 atoms): 565 s on 16 vCPUs (Intel Xeon).", "r²SCAN+rVV10 potentials and edges of a bulk crystal in our DFT code (4 atoms): 6 s on 16 vCPUs (AMD EPYC).", "HSE06 band edges of a bulk crystal in our DFT code (4 atoms): 14 s on 16 vCPUs (AMD EPYC).", "r²SCAN+rVV10 relaxation of a slab in our DFT code, 3 runs (72 to 207 atoms): 69 to 1,362 s each on 16 vCPUs (AMD EPYC).", "r²SCAN+rVV10 single point of a slab in our DFT code (207 atoms): 322 s on 60 vCPUs (AMD EPYC).", "r²SCAN+rVV10 single point of a slab in our DFT code, 2 runs (72 to 135 atoms): 82 to 203 s each on 16 vCPUs (AMD EPYC)."]}